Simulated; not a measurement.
{"material": "Pm-3m Pd₃Sn(111) on P6₃/mmc MoS₂(0001)", "family": "metals on semiconductors and insulators", "design": {"substrate": "MoS2", "film": "Pd3Sn", "fit": 1}, "method": "One abrupt interface between two stoichiometric slabs in vacuum, at 0 K, with the film strained to the substrate. Each crystal was relaxed beforehand in r²SCAN+rVV10 in VASP. The learned potential PET-MAD ranked its faces and endings, and with D3 chose the arrangement, and but for a ferromagnet set the film's thinning and inner displacements and each slab's far face, which DFT holds as they are. r²SCAN+rVV10 in our DFT code (PAW, 480 eV, dipole correction) relaxed up to 6 Å on each side of the interface, and the same atoms of each slab alone, for up to three pairs of endings. The values are those of the pair with the highest work of separation less what its two cuts cost in the potential. Band edges are those of the unstrained bulk crystals in HSE06, plus any spin–orbit shift from r²SCAN in VASP, lined up by the atoms' potentials in each slab's middle, and followed to the interface along any field there.", "check_against_measurements": {"summary": "The barriers were compared with published measurements on 249 pairs, whatever face was measured and with a pair's two barriers related by its measured gap, and were 0.45 eV off for electrons and 0.53 for holes (root mean square), with the largest misses on wide gaps. Their differences between two substrates under one metal beat predicting none, though for electrons only narrowly without the gaps of over 5 eV, but those between two metals on one substrate didn't: they were 0.44 eV off against 0.38, though 70% of those measured at 0.2 eV or more had the right sign. The works were compared with those of 62 pairs, mostly from liquid drops on ceramics or glass and then raised by 28% (the median by which the solid metals' calculated surface energies exceed their liquids' measured surface tensions), and were 0.76 J/m² too high on average, most of all on nitrides, SiC and diamond, and their differences were worse than predicting none (1.04 against 0.54 J/m²). The dipole is unchecked. Where two metals' barriers were calculated to differ by 0.65 eV or more, the measured difference was typically a third of that, so a ranking of metals is the calculation's, and may not hold in real contacts. The 25 electron barriers that were calculated at 0.6 eV or less, with 1.5 eV or more for holes, were 0.5 eV too low on average. About a fifth of the library was added after this comparison: most of its magnets, ordered alloys and semimetals, every crystal of over 24 atoms, and those with Pr, Nd or a noble gas. Eleven electron barriers with those metals, seven of them Cr's, were then 0.77 eV off, or 0.43 without Cr on BN, which was 2.2 eV too low. Three more were stopped unfinished.", "properties": {"electron barrier": {"bar": "missed, with an error in a change of substrate of 0.63 eV, against a bar of 0.40 and 1.31 for predicting no change", "least_change_taken_as_resolved": "0.65 eV"}, "hole barrier": {"bar": "missed, with an error in a change of substrate of 0.80 eV, against a bar of 0.40 and 1.71 for predicting no change", "least_change_taken_as_resolved": "0.8 eV"}}, "failed": {"a barrier's change between two metals on one substrate": "an error of 0.44 eV, against a bar of 0.40 and 0.38 for predicting no change", "work of separation": "an error in a change of 1.04 J/m², against a bar of 0.45 and 0.54 for predicting no change"}}, "known_limit": "Against measurements of liquid metals on crystals with a gap, this method's works of separation did worse than predicting no change. They are those of ideal, clean faces, and can be many times the measured ones, above all on diamond, SiC and nitrides.", "warnings": ["Nothing tests whether the two crystals would react, or whether this interface could be grown. Other faces, endings or oxygen contents can give very different values."], "substrate": {"formula": "MoS2", "space_group": "P6_3/mmc", "lattice_lengths_A": [3.175, 3.175, 12.402], "face": "(0001)", "cells_in_the_ending": 1, "outer_planes_before_relaxing": "S, Mo at 1.6 Å", "hse06_gap_eV": 1.45, "spin_orbit_coupling_included": true, "bare_ionisation_energy_eV": 5.73, "bare_electron_affinity_eV": 4.29}, "film": {"formula": "Pd3Sn", "space_group": "Pm-3m", "lattice_lengths_A": [3.993, 3.993, 3.993], "face": "(111)", "cells_in_the_ending": 1, "outer_planes_before_relaxing": "Pd₃Sn, Pd₃Sn at 2.3 Å", "bare_work_function_eV": 4.83}, "fit": "1 cell of Pd₃Sn(111) on 3 of MoS₂(0001), with [1-10] along [1-100], in 26.2 Å² and 56 atoms; the film is strained by −2.6% and −2.6% in the plane and +2.3% along its normal", "values": {"electron_barrier_eV": 0.57, "hole_barrier_eV": 0.88, "work_of_separation_J_per_m2": 0.83, "shortest_distance_across_A": 2.54, "interface_dipole_eV": -0.03}, "standard_errors": {}, "definitions": {"electron_barrier_eV": "The substrate's conduction edge less the Fermi level.", "hole_barrier_eV": "The Fermi level less the substrate's valence edge.", "work_of_separation_J_per_m2": "The energy to part the interface into two relaxed slabs, with the film still strained.", "shortest_distance_across_A": "The shortest distance between an atom of the substrate and one of the film.", "interface_dipole_eV": "How far joining raises the film's levels against the substrate's, from where a common vacuum level puts them."}, "search": ["the learned potential PET-MAD, with D3's dispersion, relaxed 32 placings, and has a work of separation of 1.06 J/m² for this one", "MoS₂ ends, before relaxing and in one cell of its face, in S, Mo at 1.6 Å", "Pd₃Sn ends, before relaxing and in one cell of its face, in Pd₃Sn, Pd₃Sn at 2.3 Å"], "other_endings": [], "bonding": "shortest distance across 2.54 Å (Pd–S, the film's atom first); contacts within 1.17 times their covalent radii and 0.7 Å of both atoms' shortest: Pd–S 11.5 per nm² at 2.54–2.57 Å", "structure": {"cell_A": [[0.0, 5.499, 0.0], [-4.762, -2.749, 0.0], [0.0, 0.0, 48.0]], "symbols": "S Mo S S Mo S S Mo S S Mo S S Mo S S Mo S S Mo S S Mo S S Mo S S Mo S S Mo S S Mo S Pd Pd Pd Sn Pd Pd Pd Sn Pd Pd Pd Sn Pd Pd Pd Sn Pd Pd Pd Sn", "substrate_atoms": 36, "positions_from_the_learned_potential_A": [[-1.59, 0.92, 7.22], [-3.18, 1.83, 8.78], [-1.59, 0.92, 10.33], [-3.17, 1.83, 13.38], [-1.59, 0.92, 14.94], [-3.17, 1.83, 16.49], [-1.59, 0.92, 19.58], [-3.17, 1.83, 21.14], [-1.59, 0.92, 22.69], [-3.16, 1.81, 25.69], [-1.58, 0.9, 27.26], [-3.21, 1.84, 28.81], [-3.18, -1.83, 7.22], [-0.0, 1.83, 8.78], [-3.18, -1.83, 10.33], [-0.0, 1.83, 13.38], [-3.17, -1.83, 14.94], [-0.0, 1.83, 16.49], [-3.17, -1.83, 19.58], [-0.0, 1.83, 21.14], [-3.17, -1.83, 22.69], [-0.0, 1.81, 25.69], [-3.17, 3.65, 27.23], [-4.71, -0.9, 28.81], [-0.0, 3.67, 7.22], [-1.59, -0.92, 8.78], [-0.0, 3.67, 10.33], [-1.59, 4.58, 13.38], [-0.0, 3.67, 14.94], [-1.59, 4.58, 16.49], [-0.0, 3.67, 19.58], [-1.59, 4.58, 21.14], [-0.0, 3.67, 22.69], [-1.58, 4.58, 25.69], [-4.76, 0.9, 27.23], [-1.58, 4.52, 28.81], [-2.36, 2.27, 40.63], [-2.36, -0.47, 40.63], [-4.74, -1.85, 40.63], [-4.74, 0.9, 40.78], [-3.95, -0.47, 38.34], [-3.95, 2.27, 38.33], [-1.56, 3.65, 38.33], [-1.56, 0.9, 38.36], [-0.77, 5.03, 36.0], [-0.77, 2.28, 36.0], [-3.15, 0.9, 36.0], [-3.15, 3.65, 36.0], [-2.33, 2.32, 33.67], [-2.4, -0.46, 33.67], [-4.72, -1.88, 33.67], [-4.74, 0.91, 33.59], [-4.06, -0.54, 31.22], [-3.83, 2.23, 31.22], [-1.58, 3.79, 31.21], [-1.57, 0.91, 31.53]], "relaxed_positions_A": [[-1.59, 0.92, 7.22], [-3.18, 1.83, 8.78], [-1.59, 0.92, 10.33], [-3.17, 1.83, 13.38], [-1.59, 0.92, 14.94], [-3.17, 1.83, 16.49], [-1.59, 0.92, 19.58], [-3.17, 1.83, 21.14], [-1.59, 0.92, 22.69], [-3.15, 1.82, 25.72], [-1.59, 0.91, 27.31], [-3.23, 1.86, 28.84], [-3.18, -1.83, 7.22], [-0.0, 1.83, 8.78], [-3.18, -1.83, 10.33], [0.0, 1.83, 13.38], [-3.17, -1.83, 14.94], [0.0, 1.83, 16.49], [-3.17, -1.83, 19.58], [0.0, 1.83, 21.14], [-3.17, -1.83, 22.69], [-0.01, 1.82, 25.72], [-3.17, 3.66, 27.25], [-4.71, -0.89, 28.84], [-0.0, 3.67, 7.22], [-1.59, -0.92, 8.78], [-0.0, 3.67, 10.33], [-1.59, 4.58, 13.38], [0.0, 3.67, 14.94], [-1.59, 4.58, 16.49], [0.0, 3.67, 19.58], [-1.59, 4.58, 21.14], [0.0, 3.67, 22.69], [-1.58, 4.6, 25.72], [-4.76, 0.91, 27.25], [-1.58, 4.52, 28.84], [-2.35, 2.29, 40.69], [-2.35, -0.45, 40.7], [-4.73, -1.83, 40.7], [-4.73, 0.92, 40.85], [-3.94, -0.44, 38.4], [-3.94, 2.29, 38.4], [-1.55, 3.67, 38.4], [-1.56, 0.92, 38.42], [-0.76, 5.05, 36.07], [-0.76, 2.3, 36.07], [-3.14, 0.92, 36.07], [-3.14, 3.67, 36.07], [-2.34, 2.32, 33.72], [-2.4, -0.46, 33.73], [-4.72, -1.87, 33.73], [-4.74, 0.91, 33.68], [-4.07, -0.55, 31.3], [-3.82, 2.21, 31.28], [-1.57, 3.79, 31.3], [-1.57, 0.9, 31.58]], "largest_force_eV_per_A": 0.014}, "run_times": ["structure search with the learned potential PET-MAD and D3 (56 atoms): 106 s on 16 vCPUs (AMD EPYC).", "r²SCAN+rVV10 potentials and edges of a bulk crystal in our DFT code (6 atoms): 5 s on 16 vCPUs (Intel Xeon).", "HSE06 band edges of a bulk crystal in our DFT code (6 atoms): 6 s on 16 vCPUs (AMD EPYC).", "r²SCAN+rVV10 relaxation of a slab in our DFT code, 3 runs (20 to 56 atoms): 21 to 121 s each on 16 vCPUs (AMD EPYC).", "r²SCAN+rVV10 single point of a slab in our DFT code, 3 runs (20 to 56 atoms): 35 to 138 s each on 16 vCPUs (AMD EPYC, Intel Xeon)."]}